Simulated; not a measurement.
{"property": "ideal tensile strength", "host": "Ni", "host_structure": "fcc", "load": "tension along [1 1 1]", "series": ["Ideal strengths of fcc Ni", "The ideal strength of fcc crystals in tension along [1 1 1]"], "definition": "The crystal is stretched along [1 1 1], which is z, with its atoms and the other five stresses relaxed. The x axis is along [1 -1 0]. The ideal strength is the first peak of the true stress against the engineering strain, along a path that keeps the cell's periodicity and the symmetry that the load leaves. It is an upper bound for a crystal with no defects, and real ones usually fail far below it.", "method": "PBEsol, r²SCAN and RPBE each relaxed the crystal and followed its own path, in VASP 6.6.1 (a patched build), in a cell of 1 atom with 27,000 k-points and Methfessel–Paxton smearing of 0.16 eV. All values are from plane waves to 600 eV and the PAW dataset Ni_sv_GW. Stresses were corrected for the basis's Pulay stress. An optimiser of ours relaxed whatever the load's symmetry leaves free, until what was left should change the stress by about 1% or 0.02 GPa, though a point, even the peak, can be some 6% high where the crystal is about to give way. The highest point was then nudged, within that symmetry, and relaxed again more tightly. A fall of under 2% or 0.12 GPa isn't counted as a peak. The peak is the highest calculated point, so its strain can be off by half a step, and its stress can be about 2% low. The runs had collinear spin, from a ferromagnetic start. PBEsol's path was tested near its highest stress, and further back if it was unstable there. The test took the phonons by finite displacements (Phonopy), at the 32 wavevectors of a supercell of 32 atoms with 250 k-points, and long waves in every direction from the elastic constants under that stress. It misses instabilities at other wavevectors, and any that has healed by that strain. Wavevectors are in the conventional cell's reciprocal vectors. There is no spin–orbit coupling, zero-point motion or temperature.", "known_errors": "On the cases calculated so far, the main method missed its check against published measurements, most of them taken from abstracts or at second hand: the limit in tension should be at least the strength of the best whiskers, nanowires and sheets, and was 2.4 times that at the median of 31 axes. But it was over 10% below in 5, mostly fcc metals along [1 1 0], whose measurements are themselves doubtful. Over all, the order was right in 84% of the pairs whose measurements differ by over 30%. In a sample of cases, a finer k-mesh with less smearing moved most peaks by under 1%, but several metals' by up to 7%. Where a curve pauses, the mesh can also decide whether that pause counts as the first peak, and so change the value severalfold. Single points in a second code, our DFT code, on the same structures gave most peak stresses within 2%, and all over 1 GPa within 6%. A metal's first slope is less certain than its peak. r²SCAN overstates ferromagnetic metals' moments, so PBEsol is the main method here.", "peak_stress_GPa": {"PBEsol": 38.9, "r2SCAN": 36.0, "RPBE": 30.8}, "agreement": "The methods span 8.1 GPa, or 23% of their mean size.", "strain_at_the_peak_percent": {"PBEsol": 25.0, "r2SCAN": 25.0, "RPBE": 25.0}, "how_the_path_ends": {"PBEsol, r2SCAN and RPBE": "The stress passes through a smooth peak."}, "earlier_instability": "In PBEsol the path becomes unstable at about 13.7% strain and 32.8 GPa, which is 84% of its highest stress, by a soft phonon at q = (0.5, 0.5, -0.5). Beyond that the crystal would leave this path. It may fail there, or turn into a less symmetric form that carries more, which wasn't followed.", "peak_stress_over_modulus_under_this_load_PBEsol": 0.105, "unstrained_crystal": {"space_group": "Fm-3m (225)", "conventional_cell_to_which_the_indices_refer": {"PBEsol": {"a_ang": 3.465}, "r2SCAN": {"a_ang": 3.476}, "RPBE": {"a_ang": 3.554}}, "modulus_under_this_load_from_the_elastic_constants_PBEsol_GPa": 371, "the_same_from_a_parabola_through_the_path's_first_three_points_PBEsol_GPa": 372, "structure_PBEsol": {"cell_ang": [[-1.225, -0.707, 2.001], [1.225, -0.707, 2.001], [0.0, 1.415, 2.001]], "atoms_ang": ["Ni 0.000 0.000 0.000"]}}, "path_PBEsol": {"columns": ["strain_percent", "stress_GPa", "energy_meV_per_atom", "volume_change_percent", "strain_along_x_percent", "strain_along_y_percent", "the_Ni–Ni_bond_that_stretches_most_ang", "moment_muB_per_cell"], "rows": ["0.0 | 0.02 | 0.0 | 0.0 | 0.0 | 0.0 | 2.45 | 0.62", "1.0 | 3.64 | 1.3 | 0.5 | -0.2 | -0.2 | 2.465 | 0.62", "2.5 | 8.68 | 7.3 | 1.4 | -0.5 | -0.5 | 2.487 | 0.63", "5.0 | 16.1 | 27.4 | 3.0 | -1.0 | -1.0 | 2.525 | 0.63", "7.5 | 22.4 | 58.2 | 4.7 | -1.3 | -1.3 | 2.564 | 0.64", "10.0 | 27.4 | 97.6 | 6.4 | -1.7 | -1.7 | 2.604 | 0.64", "12.5 | 31.3 | 143.9 | 8.2 | -1.9 | -1.9 | 2.644 | 0.64", "15.0 | 34.3 | 195.1 | 10.0 | -2.2 | -2.2 | 2.685 | 0.64", "17.5 | 36.4 | 250.1 | 11.8 | -2.4 | -2.4 | 2.726 | 0.64", "20.0 | 37.8 | 307.7 | 13.7 | -2.7 | -2.7 | 2.768 | 0.64", "22.5 | 38.7 | 366.8 | 15.6 | -2.8 | -2.8 | 2.81 | 0.64", "25.0 | 38.9 | 426.5 | 17.6 | -3.0 | -3.0 | 2.853 | 0.65", "27.5 | 38.6 | 486.0 | 19.5 | -3.2 | -3.2 | 2.895 | 0.65", "30.0 | 38.0 | 544.6 | 21.4 | -3.3 | -3.3 | 2.938 | 0.66"]}, "tests_of_stability_PBEsol": {"columns": ["strain_percent", "lowest_phonon", "stiffness_of_the_softest_long_wave_GPa"], "rows": ["12.5 | 1.36 THz at q = (0.5, 0.5, -0.5) | 6.1", "15.0 | 1.39i THz at q = (0.5, 0.5, -0.5) | -3.4", "17.5 | 2.30i THz at q = (0.5, 0.5, -0.5) | -10.7", "20.0 | 2.88i THz at q = (1, 0.5, 0) | -16.4"]}, "path_r2SCAN_strain_percent_and_stress_GPa": "0.0 0.01; 1.0 3.55; 2.5 8.46; 5.0 15.6; 7.5 21.6; 10.0 26.3; 12.5 30.0; 15.0 32.5; 17.5 34.4; 20.0 35.3; 22.5 35.9; 25.0 36.0; 27.5 35.2", "path_RPBE_strain_percent_and_stress_GPa": "0.0 -0.05; 1.0 2.85; 2.5 6.89; 5.0 12.9; 7.5 17.8; 10.0 21.8; 12.5 24.9; 15.0 27.3; 17.5 29.0; 20.0 30.1; 22.5 30.7; 25.0 30.8; 27.5 30.6; 30.0 30.0", "at_the_highest_stress_PBEsol": {"space_group": "R-3m (166)", "stresses_xx_yy_zz_yz_xz_xy_GPa_tension_positive": [0.01, 0.01, 38.9, 0.0, 0.0, 0.0], "bonds_in_the_cell_with_their_lengths_unstrained_and_here_ang": ["3 Ni–Ni: 2.45 to 2.85", "3 Ni–Ni: 2.45 to 2.38"], "structure": {"cell_ang": [[-1.188, -0.686, 2.501], [1.188, -0.686, 2.501], [0.0, 1.372, 2.501]], "atoms_ang": ["Ni 0.000 0.000 0.000"]}}, "run_times": ["PBEsol relaxation of the crystal, in VASP (1 atoms): 154 s on 16 vCPUs (AMD EPYC).", "PBEsol relaxations along the path, in VASP (1 atoms): 1,461 s on 16 vCPUs (AMD EPYC).", "PBEsol phonons and stiffness of the unstrained crystal, in VASP (32 atoms): 4,421 s on 32 vCPUs (AMD EPYC).", "PBEsol phonons and stiffness of the strained crystal, in VASP, 4 runs (32 atoms): 7,156 to 12,324 s each on 32 vCPUs (AMD EPYC, Intel Xeon).", "r²SCAN relaxation of the crystal, in VASP (1 atoms): 160 s on 16 vCPUs (AMD EPYC).", "r²SCAN relaxations along the path, in VASP, 3 runs (1 atoms): 1,286 to 1,551 s each on 16 vCPUs (AMD EPYC).", "RPBE relaxation of the crystal, in VASP (1 atoms): 72 s on 16 vCPUs (AMD EPYC).", "RPBE relaxations along the path, in VASP (1 atoms): 1,403 s on 16 vCPUs (AMD EPYC)."]}